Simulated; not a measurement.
{"formula": "Ba3LaRhO6", "space_group": "R-3c", "property": "Bader charges", "method": {"name": "r²SCAN, with Bader's analysis of the density", "program": "our DFT code", "known_error": "In our tests on over 100 crystals, our DFT code's and VASP's mean charges of an element differed by 0.01 e in the median, and by about 0.3 e at most, in perchlorates, where our DFT code's match a calculation with all the electrons."}, "notes": ["A Bader charge is not an oxidation state: in a salt it's usually smaller, and in an alloy it also counts how the atoms share the space.", "Our own script averages the atoms' charges, and gives any maximum of the density on a bond between two like atoms of a non-metal or metalloid to those atoms.", "The remaining notes are on the crystal's structure and ground state.", "In our tests on compounds of Rh, Ir, Pd, Pt or Au with oxygen or a halogen, the gap in r²SCAN was typically 30 to 50% narrower than HSE06's, which may itself be too wide."], "structure": {"cell": {"a": 10.356, "c": 11.926}, "sites": [["Ba", "18e", 0.3692, 0, 0.25], ["La", "6a", 0, 0, 0.25], ["Rh", "6b", 0, 0, 0], ["O", "36f", 0.0203, 0.1736, 0.3934]], "relaxed_in": "r²SCAN", "starting_structure": "a guess, made by putting other elements into another crystal's structure, and relaxing or resizing it with learned potentials"}, "values": {"mean_charges_e": {"Ba": 1.53, "La": 1.98, "Rh": 1.18, "O": -1.29}, "mean_basin_volumes_Å3": {"Ba": 23.2, "La": 19.1, "Rh": 12.0, "O": 14.0}}, "ground_state": {"method": "r²SCAN", "program": "our DFT code", "energy_above_hull_meV_per_atom": 0, "magnetic_order": "none"}, "run_times": {"this_property": ["Our DFT code, r²SCAN single point with Bader charges (22 atoms, 112 k-points): 30 s on 4 vCPUs (AMD EPYC)."]}}